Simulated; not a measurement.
{"material": "amorphous Ge₂₁Si₁₂S₆₇", "family": "chalcogenide glasses", "design": {"Ge": 21, "As": 0, "Sb": 0, "Si": 12, "Ga": 0, "chalcogens": {"S": 100}}, "nominal_atomic_percent": {"Ge": 21, "Si": 12, "S": 67.0}, "method": "One small cell of this glass, which a learned potential quenched from the melt. r²SCAN-D3 in the DFT code relaxed the atoms without spin, in a cell whose volume the potential had set, and HSE06 was run on the result. A gap lies between a cell's highest filled and lowest empty levels at Γ. The gap without tail states leaves about four orbitals per hundred atoms out of each band. The formation energy is from the elements' crystals, with no correction. The quench is many orders of magnitude faster than any real melt's, and the glass has no hydrogen or pores, so a deposited film may be denser or lighter. This composition may crystallise or unmix when it is really melted. In tests r²SCAN-D3 lowered the potential's resting cells by 20 to 75 meV/atom, so the potential's structures are approximate.", "check_against_measurements": "None of these values has been checked against measurements.", "atoms_in_the_cell": {"Ge": 17, "S": 54, "Si": 9}, "shows_crystalline_order": false, "formation_energy_ev_per_atom": -0.383, "r2scan_gap_ev": 0.886, "r2scan_gap_without_tail_states_ev": 1.925, "hse06_gap_ev": 1.434, "hse06_gap_without_tail_states_ev": 2.631, "relaxation": {"converged": true, "steps": 19, "energy_change_ev": -1.616, "largest_force_left_ev_per_angstrom": 0.036}, "structure_from_the_learned_potential": {"cubic_cell_side_angstrom": 13.71, "positions_angstrom": {"Ge": [[1.724, 4.345, 3.52], [12.195, 1.818, 0.682], [8.532, 12.165, 7.408], [9.692, 9.047, 7.63], [3.442, 12.692, 2.534], [6.19, 6.076, 0.553], [1.452, 1.181, 2.439], [4.599, 3.182, 9.754], [5.809, 12.62, 9.372], [1.726, 6.763, 6.108], [9.63, 7.551, 4.649], [9.047, 5.712, 11.037], [5.703, 9.069, 12.776], [11.445, 8.626, 2.001], [8.99, 0.368, 4.523], [10.57, 3.596, 12.634], [6.312, 12.453, 4.699]], "S": [[7.714, 8.031, 7.603], [0.47, 2.542, 3.913], [7.909, 12.682, 3.164], [6.237, 9.61, 1.18], [5.764, 0.789, 5.463], [2.49, 2.09, 10.177], [5.877, 6.89, 12.219], [9.722, 10.896, 8.821], [5.014, 13.596, 11.206], [9.625, 9.766, 1.371], [7.591, 0.037, 8.684], [10.792, 7.361, 8.591], [3.565, 9.455, 12.169], [7.041, 10.405, 11.529], [0.399, 7.87, 7.59], [11.279, 4.959, 11.06], [12.807, 10.135, 2.928], [8.399, 3.937, 12.467], [2.217, 8.927, 5.169], [0.683, 1.528, 0.364], [11.016, 6.762, 3.107], [8.316, 4.773, 8.983], [0.738, 11.109, 13.48], [3.937, 6.571, 6.594], [4.496, 3.15, 7.418], [10.475, 1.694, 3.518], [10.137, 12.995, 6.095], [12.898, 8.058, 0.4], [11.176, 1.453, 12.433], [5.634, 3.936, 0.886], [2.165, 4.608, 1.335], [2.335, 9.196, 1.83], [3.898, 13.195, 8.021], [4.043, 12.063, 0.462], [4.749, 6.863, 2.048], [3.239, 9.739, 8.505], [10.564, 9.356, 5.601], [11.504, 3.94, 0.94], [1.365, 4.658, 7.066], [0.673, 6.179, 4.174], [3.873, 4.166, 4.121], [3.7, 1.201, 2.507], [1.235, 12.714, 2.934], [4.46, 11.398, 4.027], [11.498, 0.385, 2.289], [9.448, 5.649, 5.85], [0.825, 11.469, 7.198], [7.636, 8.276, 3.914], [6.906, 11.054, 6.351], [8.314, 6.56, 1.003], [7.532, 1.841, 5.391], [3.571, 5.282, 9.768], [6.126, 10.422, 9.695], [1.789, 12.399, 10.454]], "Si": [[1.653, 9.498, 7.078], [2.728, 10.443, 0.14], [3.341, 4.889, 7.717], [7.961, 8.493, 1.802], [4.137, 4.844, 2.108], [2.411, 11.66, 8.574], [9.04, 6.357, 7.831], [3.254, 0.174, 10.059], [0.326, 9.645, 1.251]]}}, "structure_relaxed_by_dft": {"cubic_cell_side_angstrom": 13.71, "positions_angstrom": {"Ge": [[1.844, 4.416, 3.548], [12.05, 2.032, 0.478], [8.411, 12.522, 7.137], [9.465, 9.264, 7.554], [3.265, 12.753, 2.342], [6.416, 5.707, 0.507], [1.324, 1.277, 2.244], [4.665, 3.548, 10.274], [5.958, 12.722, 9.526], [1.864, 6.744, 6.221], [9.66, 7.424, 4.791], [8.237, 5.367, 11.069], [6.132, 8.913, 12.632], [11.768, 8.131, 2.1], [8.675, 0.759, 4.245], [10.243, 3.777, 12.591], [6.036, 12.766, 4.567]], "S": [[7.447, 8.315, 7.295], [0.565, 2.594, 3.871], [7.579, 13.01, 2.984], [6.764, 9.358, 1.0], [5.464, 1.08, 5.259], [2.661, 2.108, 10.747], [6.382, 6.597, 12.041], [9.631, 11.23, 8.507], [5.381, 0.01, 11.39], [10.039, 9.158, 1.136], [7.523, 0.271, 8.591], [10.233, 7.652, 8.913], [3.952, 8.992, 12.267], [7.406, 10.205, 11.293], [0.492, 7.836, 7.676], [10.395, 5.714, 11.438], [13.038, 9.804, 2.815], [8.033, 3.466, 12.181], [2.369, 9.139, 5.314], [0.479, 1.629, 0.19], [11.16, 6.493, 3.452], [7.577, 5.146, 8.975], [0.952, 10.26, 13.241], [4.027, 6.609, 6.79], [4.702, 3.239, 7.927], [10.007, 2.107, 3.09], [9.923, 13.446, 5.81], [13.263, 7.284, 0.697], [11.171, 1.813, 12.126], [5.579, 3.687, 0.693], [2.154, 4.578, 1.299], [2.62, 8.962, 1.967], [3.964, 13.198, 8.395], [4.049, 11.851, 0.436], [4.942, 6.727, 1.746], [3.277, 9.656, 8.74], [10.616, 9.24, 5.665], [11.287, 4.11, 0.819], [1.517, 4.564, 6.994], [1.064, 6.39, 4.112], [4.029, 4.158, 3.988], [3.55, 1.218, 1.988], [1.083, 12.809, 2.767], [4.197, 11.678, 4.076], [11.359, 0.768, 2.214], [9.289, 5.648, 6.113], [0.871, 11.502, 7.611], [7.769, 8.114, 3.798], [6.784, 11.361, 6.176], [8.515, 6.048, 1.074], [7.258, 2.138, 5.303], [3.333, 5.424, 10.001], [6.264, 10.485, 9.607], [2.051, 12.374, 10.875]], "Si": [[1.703, 9.516, 7.205], [2.97, 10.052, 0.179], [3.397, 4.899, 7.946], [8.333, 8.075, 1.754], [4.153, 4.731, 1.952], [2.49, 11.565, 8.953], [8.646, 6.65, 7.89], [3.428, 0.258, 10.491], [0.606, 9.06, 1.277]]}}, "run_times": ["a learned potential's quench at 0.5 K/ps in LAMMPS, 4 melts to a run, 4 runs (400 atoms): 5,088 to 7,165 s each on 4 vCPUs (AMD EPYC, Intel Xeon).", "a learned potential's quench of 6 small cells in LAMMPS (81 atoms): 200 s on 4 vCPUs (AMD EPYC).", "r²SCAN-D3 relaxation, 6 runs (80 to 82 atoms): 71 to 868 s each on 16 vCPUs (AMD EPYC, Intel Xeon).", "r²SCAN-D3 single point, 6 runs (80 to 82 atoms): 8 to 15 s each on 16 vCPUs (AMD EPYC, Intel Xeon).", "HSE06 single point, 6 runs (80 to 82 atoms): 17 to 53 s each on 16 vCPUs (AMD EPYC, Intel Xeon)."]}